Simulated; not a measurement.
{"reaction": "MoH2Cp2 + Si(NH2)4 → MoH2(NHSi(NH2)3)Cp + CpH", "site": "Si(NH2)4 stands for an amino group. The surface is silicon nitride.", "what": "Exchange. It breaks Mo–C and H–N, and makes Mo–N and H–C.", "abbreviations": {"CpH": "cyclopentadiene, C5H6", "Cp": "cyclopentadienyl, C5H5"}, "about": "In area-selective deposition, unwanted growth often starts at a few sites or flaws of the surface that should stay bare. This is one first reaction at such a site, of a precursor, a fragment of one, an inhibitor, a co-reactant or a by-product. The second reactant is a small molecule that stands for one site of a surface, and its other groups only cap the bonds that would go on into the solid. It's free in the gas, so it lacks the solid's stiffness, crowding and neighbouring sites, and a cap that bends round and binds can set a value or a trend. Each molecule is taken as a monomer, though some dimerise, as many of Al's do. The entropies and rates are those of two free molecules, so they don't give a chance of sticking to a surface. The reaction was listed by rule, so the same pair may react faster in another way, and its molecules may never have been made. A complex may be held by a cap, and needn't be the lowest. Formulas show which atoms were joined at the start, and no multiple bonds.", "method": {"program": "PySCF 2.15.1, in Gaussian basis sets with density fitting. Elements beyond Kr have scalar-relativistic core potentials, and lighter ones no relativity.", "search": "The learned potential OrbMol-v2 searched each molecule's shapes, conformers and spins. It sought the path from random guesses with the bonds half made, and by drawing the free molecules together, and followed each saddle down on both sides. Isomers of one complex are taken to interconvert freely.", "structures": "The lowest few forms of each molecule and the lowest path's saddles were relaxed in ωB97X-D3(BJ), in def2-TZVP with def2-SVP on C and H. So were that path's intermediates, and the reactants' complex and the deepest one where the potential binds them by over 34 kJ/mol, in one whole spin. That functional also gave the harmonic vibrations (by finite differences), the dipoles, the Mayer bond orders and the Hirshfeld charges, whose free atoms are spherical, spin-restricted Hartree–Fock ones.", "energies": "Single points on those structures in def2-TZVPD, with no counterpoise correction. ωB97M-V is the main method, and each molecule has the spin that is lowest in it. Open shells are unrestricted, and so is a singlet saddle, pair's complex or molecule with a partly filled d shell, where ωB97X-D3(BJ) finds that lower. Those states were tested for stability only in that functional, from which the others start. The d⁰ molecules of Cr, Ru and Os were tested too, unless a doubt says otherwise, but are taken as open shells only where all four functionals prefer that by 8 kJ/mol or more, since exact exchange favours it. Other singlet molecules are restricted and untested. r²SCAN has no exact exchange, and usually puts barriers too low. Spin–orbit coupling is left out, but for the levels of free O, OH and halogen atoms, which are from separate first-order PBE0 runs in our DFT code.", "thermal_terms": "Ideal gases at 1 bar, of rigid rotors with unscaled harmonic vibrations, each in one conformer. The entropy of modes under about 100 cm⁻¹ is damped by Grimme's formula. All the methods share these terms.", "rates": "Transition-state theory from the free reactants over each saddle, with Eckart's tunnelling. That is in series with their meeting, as hard spheres 5 Å across, and with the products' parting, by detailed balance with such a meeting (or for a single product, with its falling apart at kT/h). They're forward rates, in the limit of high pressure, with any complex in a steady state. An error of 10 kJ/mol changes one eightfold at 300 °C. The shared entropies' error can be tenfold too, and isn't in the spread."}, "known_errors": ["Against measurements on small molecules, ωB97M-V missed three of our five marks. Its reaction enthalpies are off by 7 kJ/mol on average (8%) in 27 cases with no transition metal, which passed, and by 20 (24%) in 14 with one, which missed. Its 16 rates of abstraction are off threefold on average, which passed. Its 12 other rates are off twentyfold, and their changes between like cases by 106%, which missed. The worst are its only two of transition metals: Ti(NMe2)4 with NH3 is ten million times too slow, for no known reason, and Fe(CO)4 with H2, which changes spin, 20,000 times too fast. Its 20 activation energies are off by 7 kJ/mol (42%), which missed. In that order CCSD(T), which lacks that Ti case, is off by 6%, 16%, elevenfold, eightfold and 21%. Four more cases have no calculated rate. Nearly all the rates are of silanes and germanes, and none is of Mo, W, Ru, Rh or Ir, nor of an exchange between centres, a silylation, an addition to an oxo or a transfer of O.", "In 47 random cases with a rate, most of them small, a separate search from other random starts gave one over ten times higher in 1 (2%), by 300,000 times, and over ten times lower in 2.", "DFT refines only the potential's lowest saddle for a stage, unless that fails. ", "No site's model was checked against a measurement on a surface. So a small difference between two sites may be chance."], "molecules": {"MoH2Cp2": {"spin": "singlet", "reacting_bonds": ["Mo–C 2.22 Å, order 0.54; summed over that group's 5 donor atoms, 2.41"], "charges_e": ["Mo +0.35"], "dipole_D": 1.38, "symmetry_number": 2}, "Si(NH2)4": {"spin": "singlet", "reacting_bonds": ["H–N 1.01 Å, order 0.95"], "dipole_D": 0.01, "symmetry_number": 4}, "MoH2(NHSi(NH2)3)Cp": {"spin": "singlet", "reacting_bonds": ["Mo–N 1.99 Å, order 0.86"], "charges_e": ["Mo +0.41"], "dipole_D": 3.68, "symmetry_number": 1}, "CpH": {"spin": "singlet", "reacting_bonds": ["H–C 1.11 Å, order 0.92"], "dipole_D": 0.49, "symmetry_number": 2}}, "reaction_enthalpy_at_298_K_kJ_mol": {"ωB97M-V": 145.6, "PW6B95-D3(BJ)": 151.8, "PBE0-D3(BJ)": 149.2, "r²SCAN-D4": 139.0, "range": "12.8 kJ/mol, 9% of their mean size", "signs": "agree"}, "of_which_zero_point_kJ_mol": -3.5, "reaction_entropy_at_298_K_J_mol_K": 25.8, "ωB97M-V_reaction_free_energy_at_1_bar_kJ_mol": {"100 °C": 136.4, "200 °C": 134.6, "300 °C": 133.1, "400 °C": 131.6}, "paths": [{"whole_spin": "singlet", "tries": 224, "path": "The lowest found. A lower one may exist.", "stages": [{"imaginary_mode_cm-1": "1217i", "enthalpy_over_the_free_reactants_at_298_K_kJ_mol": {"ωB97M-V": 171.1, "PW6B95-D3(BJ)": 167.1, "PBE0-D3(BJ)": 156.7, "r²SCAN-D4": 147.1, "range": "24.0 kJ/mol, 15% of their mean size", "signs": "agree"}, "of_which_zero_point_kJ_mol": -6.4, "entropy_at_298_K_J_mol_K": -177.6, "parting": ["Mo–C 2.85 Å, order 0.26; summed over that group's 5 donor atoms, 0.46", "H–N 1.42 Å, order 0.31"], "forming": ["Mo–N 2.14 Å, order 0.65", "H–C 1.32 Å, order 0.57"], "other_bonds_between_the_two": ["Mo–N 2.30 Å, order 0.41"], "charge_on_the_first_reactants_atoms_e": -0.09, "structure_Å": "Mo 0.00 0.00 0.00; C 2.14 1.54 3.14; H 2.88 1.23 3.88; C 2.44 2.02 1.79; H 3.40 2.47 1.51; C 1.17 2.40 1.21; H 1.05 2.92 0.26; C 0.16 1.97 2.05; H -0.90 2.16 1.94; C 0.77 1.45 3.27; H 0.23 1.07 4.14; C -1.09 0.95 -1.82; H -0.60 1.44 -2.66; C -1.42 -0.43 -1.74; H -1.22 -1.17 -2.51; C -2.05 -0.67 -0.48; H -2.46 -1.62 -0.15; C -2.12 0.58 0.22; H -2.60 0.76 1.18; C -1.51 1.57 -0.62; H -1.37 2.62 -0.38; H 0.36 -1.43 -0.79; H 1.05 0.69 -1.12; N 1.96 -0.43 0.73; H 2.38 0.81 1.29; H 2.67 -0.57 0.02; Si 1.55 -1.78 1.69; N 2.51 -1.93 3.09; H 2.81 -1.10 3.58; H 2.42 -2.73 3.71; N 1.50 -3.35 1.01; H 2.32 -3.94 1.09; H 1.06 -3.47 0.11; N -0.14 -1.29 1.90; H -0.32 -0.72 2.71; H -0.81 -2.05 1.86"}]}], "rates": {"°C": [100, 200, 300, 400], "log10_rate_constant_cm3_per_molecule_and_s": {"ωB97M-V": [-39.3, -34.3, -31.0, -28.7], "PW6B95-D3(BJ)": [-38.8, -33.9, -30.7, -28.4], "PBE0-D3(BJ)": [-37.4, -32.8, -29.7, -27.6], "r²SCAN-D4": [-36.1, -31.7, -28.9, -26.8], "range": [3.2, 2.6, 2.1, 1.9]}, "ωB97M-V_log10_chance_per_collision": [-29.7, -24.8, -21.6, -19.2], "ωB97M-V_limited_at_300_°C_by": "a saddle", "ωB97M-V_tunnelling_factor_at_the_highest_saddle": [2.6, 1.8, 1.5, 1.3]}, "doubts": ["Some of these results are doubtful; see the notes after them."], "notes_on_the_results": {"doubts": ["In the product the new group has bent back and binds the metal again (Mo–N 2.32 Å, order 0.34), which lowers its enthalpy and entropy. A surface may not allow that, unless it's by a neighbouring group of the site itself.", "The highest saddle is also held by another of the model's groups (Mo–N 2.30 Å, order 0.41). Unless that is a neighbouring group of the site itself, a surface may not offer it, so the saddle may lie too low."]}, "run_times": ["search over shapes, conformers and spins, with the learned potential OrbMol-v2, 3 runs (11 to 23 atoms): 20 to 127 s each on 4 vCPUs (AMD EPYC, Intel Xeon).", "ωB97X-D3(BJ) relaxations and vibrations, and single points in four functionals, in PySCF, 2 runs (13 to 23 atoms): 249 to 2,501 s each on 8 vCPUs (AMD EPYC).", "search over shapes, conformers and spins, with the learned potential OrbMol-v2 (25 atoms): 486 s on 16 vCPUs (AMD EPYC).", "ωB97X-D3(BJ) relaxations and vibrations, and single points in four functionals, in PySCF (25 atoms): 6,853 s on 16 vCPUs (AMD EPYC).", "ωB97X-D3(BJ) relaxations and vibrations, and single points in four functionals, in PySCF (11 atoms): 154 s on 4 vCPUs (AMD EPYC).", "search for a reaction's path, with the learned potential OrbMol-v2, 2 runs (36 atoms): 1,332 to 3,844 s each on 16 vCPUs (AMD EPYC, Intel Xeon).", "ωB97X-D3(BJ) saddle search and vibrations, and single points in four functionals, in PySCF (36 atoms): 3,923 s on 32 vCPUs (AMD EPYC)."]}